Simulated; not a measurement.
{"material": "amorphous Al₅₉Si₄₁ oxynitride with 24% N", "family": "silicate, aluminate and oxynitride glasses", "design": {"Al": 59, "Mg": 0, "Sr": 0, "La": 0, "Y": 0, "Sc": 0, "Ta": 0, "Ti": 0, "nitrogen": 24}, "nominal_atomic_percent": {"Al": 23.39, "Si": 16.25, "O": 45.87, "N": 14.48}, "method": "One small cell of this glass, which a learned potential quenched from the melt. r²SCAN in the DFT code relaxed the atoms without spin, in a cell whose volume the potential had set, and HSE06 was run on the result. A gap lies between a cell's highest filled and lowest empty levels at Γ, so tail and defect states count. The formation energy is from the elements' crystals and O₂ and N₂ molecules, with no correction. The quench is many orders of magnitude faster than any real melt's, and the glass has no hydrogen or pores, so a deposited film may be denser or lighter. This composition may crystallise, unmix or lose nitrogen when it is really melted.", "check_against_measurements": "None of these values has been checked against measurements.", "atoms_in_the_cell": {"Al": 19, "N": 11, "O": 38, "Si": 13}, "shows_crystalline_order": false, "formation_energy_ev_per_atom": -2.569, "r2scan_gap_ev": 3.878, "hse06_gap_ev": 4.811, "relaxation": {"converged": true, "steps": 5, "energy_change_ev": -0.064, "largest_force_left_ev_per_angstrom": 0.039}, "structure_from_the_learned_potential": {"cubic_cell_side_angstrom": 9.904, "positions_angstrom": {"Al": [[8.171, 3.388, 3.761], [2.812, 5.558, 2.53], [2.082, 3.2, 4.145], [0.308, 5.796, 4.533], [4.646, 1.619, 5.811], [7.444, 7.11, 0.008], [6.077, 4.287, 0.22], [0.425, 3.523, 1.444], [7.319, 2.142, 7.569], [4.938, 5.915, 4.843], [1.26, 1.167, 9.43], [7.235, 0.649, 4.772], [5.734, 6.973, 2.181], [9.677, 8.001, 2.301], [4.969, 3.201, 3.269], [3.602, 3.422, 0.426], [6.272, 9.598, 7.773], [8.765, 4.524, 8.89], [6.621, 6.776, 7.323]], "N": [[3.968, 6.915, 2.04], [9.853, 2.133, 0.187], [1.272, 6.942, 8.757], [7.445, 3.224, 9.265], [1.416, 7.105, 1.799], [9.02, 7.482, 0.711], [3.614, 2.107, 4.013], [6.397, 1.12, 6.36], [3.792, 0.013, 5.503], [4.567, 4.326, 9.085], [2.903, 8.952, 0.178]], "O": [[8.705, 1.636, 4.177], [9.134, 4.394, 5.004], [6.55, 8.471, 1.688], [1.348, 0.558, 4.531], [5.078, 3.369, 1.493], [4.928, 0.583, 1.187], [7.617, 5.812, 8.567], [2.761, 5.128, 7.252], [0.975, 2.372, 2.881], [7.865, 8.95, 4.704], [8.821, 2.598, 6.895], [8.848, 3.906, 2.295], [7.52, 1.092, 1.333], [4.789, 0.344, 8.481], [1.203, 9.782, 8.319], [6.491, 3.337, 4.095], [2.929, 9.377, 2.811], [1.609, 4.932, 3.731], [9.096, 6.951, 3.711], [3.804, 7.195, 5.041], [6.479, 5.892, 0.982], [7.676, 0.754, 8.665], [7.8, 6.663, 6.041], [4.187, 4.783, 3.705], [6.105, 0.61, 3.44], [0.096, 4.971, 0.225], [9.778, 9.704, 2.529], [1.347, 3.081, 5.729], [4.32, 3.089, 6.655], [2.93, 1.751, 9.829], [6.364, 6.695, 3.894], [3.114, 8.102, 7.415], [6.737, 8.083, 8.643], [5.337, 5.517, 6.628], [2.316, 4.145, 1.399], [5.61, 8.251, 6.604], [0.181, 4.656, 7.56], [0.899, 6.518, 5.981]], "Si": [[2.961, 0.461, 4.118], [2.854, 8.123, 1.736], [2.101, 8.452, 8.602], [3.974, 0.379, 9.837], [6.314, 0.175, 1.918], [4.246, 4.47, 7.463], [8.189, 1.758, 0.025], [0.488, 6.599, 0.357], [7.733, 7.38, 4.634], [9.861, 3.588, 6.268], [1.377, 5.919, 7.376], [0.203, 1.022, 3.492], [4.034, 8.379, 6.099]]}}, "structure_relaxed_by_dft": {"cubic_cell_side_angstrom": 9.904, "positions_angstrom": {"Al": [[8.167, 3.393, 3.751], [2.8, 5.572, 2.508], [2.076, 3.204, 4.148], [0.299, 5.801, 4.523], [4.624, 1.61, 5.829], [7.437, 7.129, 0.025], [6.093, 4.292, 0.231], [0.415, 3.517, 1.452], [7.309, 2.145, 7.574], [4.924, 5.907, 4.855], [1.281, 1.102, 9.476], [7.228, 0.66, 4.766], [5.739, 6.968, 2.192], [9.672, 8.008, 2.289], [4.967, 3.198, 3.279], [3.624, 3.424, 0.427], [6.257, 9.586, 7.764], [8.769, 4.527, 8.883], [6.624, 6.777, 7.334]], "N": [[3.974, 6.916, 2.023], [9.877, 2.11, 0.191], [1.267, 6.942, 8.752], [7.465, 3.218, 9.277], [1.417, 7.094, 1.801], [9.032, 7.513, 0.686], [3.603, 2.105, 4.015], [6.391, 1.12, 6.36], [3.794, 0.0, 5.5], [4.592, 4.323, 9.082], [2.879, 8.964, 0.176]], "O": [[8.702, 1.644, 4.176], [9.139, 4.393, 4.991], [6.575, 8.463, 1.7], [1.346, 0.566, 4.557], [5.086, 3.369, 1.502], [4.94, 0.549, 1.176], [7.614, 5.815, 8.581], [2.773, 5.13, 7.254], [0.959, 2.376, 2.892], [7.841, 8.954, 4.682], [8.801, 2.628, 6.888], [8.82, 3.907, 2.276], [7.52, 1.091, 1.327], [4.78, 0.358, 8.466], [1.215, 9.78, 8.287], [6.491, 3.346, 4.097], [2.909, 9.363, 2.824], [1.596, 4.935, 3.71], [9.086, 6.961, 3.716], [3.789, 7.182, 5.05], [6.499, 5.892, 1.004], [7.693, 0.754, 8.656], [7.811, 6.678, 6.053], [4.18, 4.781, 3.706], [6.105, 0.629, 3.432], [0.087, 4.981, 0.229], [9.791, 9.709, 2.538], [1.35, 3.095, 5.741], [4.318, 3.103, 6.64], [2.949, 1.745, 9.837], [6.349, 6.699, 3.911], [3.129, 8.08, 7.416], [6.692, 8.076, 8.657], [5.344, 5.518, 6.631], [2.316, 4.135, 1.383], [5.621, 8.249, 6.579], [0.179, 4.669, 7.554], [0.926, 6.512, 5.961]], "Si": [[2.951, 0.456, 4.129], [2.855, 8.123, 1.735], [2.099, 8.448, 8.587], [3.979, 0.369, 9.829], [6.324, 0.165, 1.922], [4.257, 4.476, 7.463], [8.207, 1.741, 0.018], [0.487, 6.606, 0.357], [7.722, 7.386, 4.643], [9.857, 3.599, 6.262], [1.388, 5.924, 7.369], [0.205, 1.024, 3.508], [4.044, 8.369, 6.096]]}}, "run_times": ["a learned potential's quench at 7 K/ps in LAMMPS, 4 melts to a run, 4 runs (401 atoms): 4,777 to 6,137 s each on 4 vCPUs (AMD EPYC).", "a learned potential's quench of 6 small cells in LAMMPS (83 atoms): 345 s on 4 vCPUs (AMD EPYC).", "r²SCAN relaxation, 6 runs (78 to 83 atoms): 15 to 49 s each on 16 vCPUs (AMD EPYC).", "r²SCAN single point, 6 runs (78 to 83 atoms): 5 to 12 s each on 16 vCPUs (AMD EPYC, Intel Xeon).", "HSE06 single point, 6 runs (78 to 83 atoms): 12 to 23 s each on 16 vCPUs (AMD EPYC)."]}